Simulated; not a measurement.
{"formula": "RaHfF6", "space_group": "R-3m", "property": "Bader charges", "method": {"name": "r²SCAN, with Bader's analysis of the density", "program": "our DFT code", "known_error": "In our tests on over 100 crystals, our DFT code's and VASP's mean charges of an element differed by 0.01 e in the median, and by about 0.3 e at most, in perchlorates, where our DFT code's match a calculation with all the electrons."}, "notes": ["A Bader charge is not an oxidation state: in a salt it's usually smaller, and in an alloy it also counts how the atoms share the space.", "Our own script averages the atoms' charges, and gives any maximum of the density on a bond between two like atoms of a non-metal or metalloid to those atoms.", "The values leave out spin–orbit coupling.", "The remaining notes are on the crystal's structure and ground state.", "Nearly all the compounds of Ra from which the hull is built are copies of like elements' compounds, so a missing competing phase is likelier than usual.", "The gap of a halide in r²SCAN is typically 25 to 35% too narrow, by our tests."], "values": {"mean_charges_e": {"Ra": 1.82, "Hf": 2.9, "F": -0.79}, "mean_basin_volumes_Å3": {"Ra": 27.1, "Hf": 9.7, "F": 15.5}}, "structure": {"cell": {"a": 7.674, "c": 7.644}, "sites": [["Ra", "3a", 0, 0, 0], ["Hf", "3b", 0, 0, 0.5], ["F", "18h", 0.1187, 0.8813, 0.6611]], "relaxed_in": "r²SCAN", "starting_structure": "a guess, made by putting other elements into another crystal's structure, with its cell estimated from like compounds, by learned potentials and a fit to DFT's volumes"}, "ground_state": {"method": "r²SCAN", "program": "our DFT code", "energy_above_hull_meV_per_atom": 0, "magnetic_order": "none"}, "run_times": {"this_property": ["Our DFT code, r²SCAN single point with Bader charges (8 atoms, 320 k-points): 19 s on 4 vCPUs (Intel Xeon)."]}}